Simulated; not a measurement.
{"formula": "La2CuGaAl6", "space_group": "P4mm", "property": "plasma frequency and Fermi velocity", "method": {"name": "r²SCAN", "program": "The DFT code and BoltzTraP2 26.3.1", "known_error": "In our tests on 28 metals, its plasma frequencies missed the measured ones by 13% in the median and were mostly too high, most of all in the magnets Fe and FeSn, at 1.7 and 2.6 times the measured."}, "notes": ["BoltzTraP2 interpolated the bands from 4356 irreducible k-points. The sums over the Fermi surface are at 300 K, without spin–orbit coupling. The plasma frequency is Drude's, unscreened. All electrons are taken to have one mean free path λ, which isn't calculated. Correlations that make electrons heavier are left out."], "values": {"plasma_frequency_eV": 2.87, "rms_fermi_velocity_1e5_m_per_s": 4.83, "resistivity_times_mean_free_path_1e-16_ohm_m2": 31.0, "lowest_plasma_frequency_eV": 2.46, "highest_plasma_frequency_eV": 3.06, "resistivity_times_mean_free_path_along_best_axis_1e-16_ohm_m2": 27.9, "resistivity_times_mean_free_path_along_worst_axis_1e-16_ohm_m2": 39.7}, "structure": {"cell": {"a": 4.296, "c": 10.889}, "sites": [["La", "1a", 0, 0, 0], ["La", "1b", 0.5, 0.5, 0.4973], ["Cu", "1a", 0, 0, 0.3752], ["Ga", "1b", 0.5, 0.5, 0.8834], ["Al", "1a", 0, 0, 0.5984], ["Al", "1b", 0.5, 0.5, 0.1138], ["Al", "2c", 0.5, 0, 0.2586], ["Al", "2c", 0.5, 0, 0.7457]], "relaxed_in": "r²SCAN", "starting_structure": "a guess, made by putting other elements into another crystal's structure, and relaxing or resizing it with learned potentials"}, "ground_state": {"method": "r²SCAN", "program": "dft", "energy_above_hull_meV_per_atom": 0, "magnetic_order": "none"}, "notes_on_the_results": {"notes": ["The plasma frequency is 3.06 eV in the ab plane and 2.46 along c, with a root mean square of 2.87. On their own k-mesh, these sums have 0.27 states per eV and atom at the Fermi level.", "The resistivity times λ is 27.9 × 10⁻¹⁶ Ω m² in the ab plane and 39.7 along c, with a harmonic mean of 31.0."]}, "run_times": {"this_property": ["r²SCAN single point with band energies (10 atoms, 256 k-points, bands at 50 k-points): 26 s on 4 vCPUs (AMD EPYC).", "r²SCAN single point with band energies, 12 runs (10 atoms, 256 k-points): from 13 s (bands at 105 k-points) to 61 s (bands at 1,650 k-points) on 16 vCPUs (AMD EPYC), summing to 6.3 min.", "BoltzTraP2, band interpolation and Boltzmann transport, 5 runs (10 atoms): from 3 s (5 bands, 50 irreducible k-points) to 19 s (6 bands, 1,650 irreducible k-points) on 4 vCPUs (AMD EPYC), summing to 35 s.", "BoltzTraP2, band interpolation and Boltzmann transport (10 atoms, 6 bands, 4,356 irreducible k-points): 85 s on 32 vCPUs (Intel Xeon).", "Together these used 2.5 vCPU-hours."]}}